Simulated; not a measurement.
{"material": "Fm-3m KI(110) on Pa-3 PtAs₂(110)", "family": "junctions of semiconductors and insulators", "design": {"substrate": "PtAs2", "film": "KI", "fit": 1}, "method": "One abrupt interface between two stoichiometric slabs in vacuum, at 0 K, with the film strained to the substrate. Indices are on the axes of each space group's standard setting. Each crystal was relaxed beforehand in r²SCAN+rVV10 in VASP. The learned potential PET-MAD ranked its faces and endings, and with D3 chose the arrangement, and but for magnetic metals and some other magnets set the film's thinning and inner displacements and each slab's far face, which DFT holds as they are. r²SCAN+rVV10 in our DFT code (PAW, 480 eV, dipole correction) relaxed up to 6 Å on each side of the interface, and the same atoms of each slab alone, for up to three pairs of endings. The values are those of the pair with the highest work of separation less the cost of its two cuts, which is the potential's less what the bare slabs gain in DFT. Band edges are those of the unstrained bulk crystals in HSE06, plus any spin–orbit shift, lined up by the atoms' potentials in each slab's middle, and followed to the interface along any field there. The spin–orbit shifts of PtAs₂ and KI are from r²SCAN in VASP.", "check_against_measurements": {"summary": "The valence offsets were compared with published measurements on 103 pairs, whatever face was measured, and the conduction offsets on 40, many of them derived from measured gaps. They were 0.91 and 0.93 eV off (root mean square). Half of the valence offsets were within 0.38 eV, but 19 missed by over 1 eV, and the worst by 3.9 eV. Sorted afterwards, those with a face that is said to be made neutral by a partly filled plane, or with a warning of a field, did no better than predicting no change, and those with a gap of over 6 eV were about 1.2 eV off. The work and the dipole are unchecked. About a fifth of the library was added after this comparison: most of its magnets, ordered alloys and semimetals, every crystal of over 24 atoms, and those with Pr, Nd or a noble gas.", "properties": {"valence offset": {"bar": "missed, with a mean error in a change of 0.92 eV, against a bar of 0.35 and 1.76 for predicting no change", "least_change_taken_as_resolved": "0.95 eV"}, "conduction offset": {"bar": "missed, with a mean error in a change of 0.70 eV, against a bar of 0.35 and 1.42 for predicting no change", "least_change_taken_as_resolved": "0.95 eV"}}}, "known_limit": "Our DFT code often warns that a k-mesh, which is shifted off Γ, lacks the crystal's symmetry. For 107 bulk crystals with that warning, the HSE06 gaps were within 0.1 eV of VASP's. Its effect on the slabs is untested.", "warnings": ["Nothing tests how far the two crystals would react in time, or whether this interface could be grown. Other faces, endings or oxygen contents can give very different values."], "caution": "Some of these results are doubtful; see the notes after them.", "substrate": {"formula": "PtAs2", "space_group": "Pa-3", "lattice_lengths_A": [5.996, 5.996, 5.996], "face": "(110)", "cells_in_the_ending": 1, "outer_planes_before_relaxing": "As, Pt₂As₂ at 1.0 Å, As₂ at 2.0 Å (the cut goes through a plane of As₂, and leaves it partly filled, with As)", "on_the_relaxed_bare_face": "each element's outermost atom lies at a depth of 0.0 Å for As and 1.1 Å for Pt", "hse06_gap_eV": 0.64, "r2scan_rvv10_gap_without_spin_orbit_coupling_eV": 0.44, "spin_orbit_coupling_included": true, "bare_ionisation_energy_eV": 5.23, "bare_electron_affinity_eV": 4.59}, "film": {"formula": "KI", "space_group": "Fm-3m", "lattice_lengths_A": [7.013, 7.013, 7.013], "face": "(110)", "cells_in_the_ending": 1, "outer_planes_before_relaxing": "KI, KI at 2.5 Å", "on_the_relaxed_bare_face": "each element's outermost atom lies at a depth of 0.0 Å for I and 0.1 Å for K", "note": "The lattice lengths are the unstrained crystal's, and the bare levels the strained film's.", "hse06_gap_eV": 4.71, "r2scan_rvv10_gap_without_spin_orbit_coupling_eV": 4.57, "spin_orbit_coupling_included": true, "bare_ionisation_energy_eV": 5.94, "bare_electron_affinity_eV": 1.23}, "fit": "3 cells of KI(110) on 2 of PtAs₂(110), with [1-1-2] along [1-10], in 101.7 Å² and 180 atoms; the film is strained by −1.3% and −1.3% in the plane and +1.1% along its normal", "values": {"valence_offset_eV": -1.92, "conduction_offset_eV": 2.15, "work_of_separation_J_per_m2": 0.43, "shortest_distance_across_A": 2.82, "interface_dipole_eV": -1.21, "alignment": "straddling (type I), with the lower conduction edge in PtAs₂ and the higher valence edge in PtAs₂"}, "standard_errors": {}, "definitions": {"valence_offset_eV": "The film's valence edge less the substrate's.", "conduction_offset_eV": "The film's conduction edge less the substrate's.", "work_of_separation_J_per_m2": "The energy to part the interface into two relaxed slabs, with the film still strained.", "shortest_distance_across_A": "The shortest distance between an atom of the substrate and one of the film.", "interface_dipole_eV": "How far joining raises the film's levels against the substrate's, from where a common vacuum level puts them."}, "search": ["the learned potential PET-MAD, with D3's dispersion, relaxed 32 placings, and has a work of separation of 0.51 J/m² for this one", "PtAs₂ ends, before relaxing and in one cell of its face, in As, Pt₂As₂ at 1.0 Å, As₂ at 2.0 Å (the cut goes through a plane of As₂, and leaves it partly filled, with As)", "KI ends, before relaxing and in one cell of its face, in KI, KI at 2.5 Å"], "other_endings": [], "bonding": "shortest distance across 2.82 Å (I–Pt, the film's atom first); contacts within 1.17 times their covalent radii and 0.7 Å of both atoms' shortest: I–Pt 2.0 per nm² at 2.82–2.90 Å, K–As 3.9 per nm² at 3.30–3.46 Å, K–Pt 2.0 per nm² at 3.38–3.54 Å", "structure": {"cell_A": [[0.0, 8.479, 0.0], [-11.992, 0.0, 0.0], [0.0, 0.0, 56.0]], "symbols": "As Pt Pt As As As As Pt Pt As As As As Pt Pt As As As As Pt Pt As As As As Pt Pt As As As As Pt Pt As As As As Pt Pt As As As As Pt Pt As As As As Pt Pt As As As As Pt Pt As As As As Pt Pt As As As As Pt Pt As As As As Pt Pt As As As As Pt Pt As As As As Pt Pt As As As As Pt Pt As As As As Pt Pt As As As As Pt Pt As As As As Pt Pt As As As As Pt Pt As As As As Pt Pt As As As As Pt Pt As As As K I K I K I K I K I K I K I K I K I K I K I K I K I K I K I K I K I K I K I K I K I K I K I K I", "substrate_atoms": 132, "positions_from_the_learned_potential_A": [[-2.22, 0.87, 6.75], [-5.94, 4.23, 7.87], [-6.14, 0.21, 7.84], [-3.73, 5.17, 7.56], [-2.21, 3.2, 7.79], [-3.73, 0.06, 8.55], [-0.72, 6.43, 8.66], [-3.01, 2.12, 9.92], [-3.0, 6.35, 9.71], [-0.73, 1.18, 9.94], [-5.26, 3.08, 9.84], [-5.32, 6.37, 10.7], [-2.31, 4.28, 10.95], [-6.0, 8.45, 11.95], [-6.0, 4.26, 11.92], [-3.7, 0.93, 11.97], [-2.31, 7.46, 11.91], [-3.7, 4.24, 12.92], [-0.7, 2.12, 13.07], [-3.0, 6.36, 14.06], [-3.0, 2.12, 14.06], [-0.7, 5.37, 14.06], [-5.3, 7.35, 14.06], [-5.3, 2.12, 15.04], [-2.3, 0.0, 15.19], [-6.0, 4.24, 16.18], [-6.0, 0.0, 16.18], [-3.7, 5.23, 16.18], [-2.3, 3.25, 16.18], [-3.7, 0.0, 17.16], [-0.7, 6.36, 17.31], [-3.0, 2.12, 18.3], [-3.0, 6.36, 18.3], [-0.7, 1.13, 18.3], [-5.3, 3.11, 18.3], [-5.3, 6.36, 19.28], [-2.3, 4.24, 19.43], [-6.0, 0.0, 20.42], [-6.0, 4.24, 20.42], [-3.7, 0.99, 20.42], [-2.3, 7.49, 20.42], [-3.7, 4.24, 21.4], [-0.7, 2.12, 21.55], [-3.0, 6.36, 22.54], [-3.0, 2.12, 22.54], [-0.7, 5.37, 22.54], [-5.3, 7.35, 22.54], [-5.3, 2.12, 23.52], [-2.3, 0.0, 23.67], [-6.0, 4.26, 24.64], [-5.99, 8.46, 24.67], [-3.69, 5.26, 24.69], [-2.3, 3.31, 24.61], [-3.68, 8.44, 25.64], [-0.67, 6.34, 25.92], [-2.99, 2.13, 26.65], [-3.01, 6.37, 26.9], [-0.74, 1.2, 26.73], [-5.28, 3.03, 26.63], [-5.3, 6.31, 27.94], [-2.31, 4.16, 28.06], [-6.04, 0.11, 28.82], [-5.9, 4.04, 28.7], [-3.74, 1.07, 28.74], [-2.27, 7.56, 29.05], [-3.88, 3.34, 29.83], [-8.22, 0.87, 6.75], [-11.93, 4.23, 7.87], [-0.14, 0.21, 7.84], [-9.72, 5.17, 7.56], [-8.21, 3.2, 7.79], [-9.73, 0.06, 8.55], [-6.72, 6.43, 8.66], [-9.0, 2.12, 9.92], [-8.99, 6.35, 9.71], [-6.72, 1.18, 9.94], [-11.25, 3.08, 9.84], [-11.32, 6.37, 10.7], [-8.31, 4.28, 10.95], [-0.0, 8.45, 11.95], [-0.0, 4.26, 11.92], [-9.69, 0.93, 11.97], [-8.3, 7.46, 11.91], [-9.69, 4.24, 12.92], [-6.69, 2.12, 13.07], [-8.99, 6.36, 14.06], [-8.99, 2.12, 14.06], [-6.69, 5.37, 14.06], [-11.29, 7.35, 14.06], [-11.29, 2.12, 15.04], [-8.3, 0.0, 15.19], [0.0, 4.24, 16.18], [0.0, 0.0, 16.18], [-9.69, 5.23, 16.18], [-8.3, 3.25, 16.18], [-9.69, 0.0, 17.16], [-6.69, 6.36, 17.31], [-8.99, 2.12, 18.3], [-8.99, 6.36, 18.3], [-6.69, 1.13, 18.3], [-11.29, 3.11, 18.3], [-11.29, 6.36, 19.28], [-8.3, 4.24, 19.43], [0.0, 0.0, 20.42], [0.0, 4.24, 20.42], [-9.69, 0.99, 20.42], [-8.3, 7.49, 20.42], [-9.69, 4.24, 21.4], [-6.69, 2.12, 21.55], [-8.99, 6.36, 22.54], [-8.99, 2.12, 22.54], [-6.69, 5.37, 22.54], [-11.29, 7.35, 22.54], [-11.29, 2.12, 23.52], [-8.3, 0.0, 23.67], [-11.99, 4.27, 24.65], [-11.99, 8.47, 24.68], [-9.68, 5.26, 24.68], [-8.29, 3.31, 24.62], [-9.68, 8.44, 25.63], [-6.67, 6.36, 25.89], [-8.99, 2.13, 26.66], [-9.0, 6.36, 26.87], [-6.73, 1.12, 26.77], [-11.28, 3.11, 26.7], [-11.26, 6.21, 27.97], [-8.26, 4.19, 27.99], [-0.06, 8.42, 28.64], [-11.91, 3.95, 28.88], [-9.81, 0.99, 28.74], [-8.27, 7.57, 29.01], [-9.7, 3.34, 29.8], [-3.18, 1.62, 49.14], [-1.19, 7.27, 49.25], [-3.19, 5.86, 46.8], [-5.19, 0.21, 46.75], [-3.18, 1.62, 44.26], [-1.19, 7.27, 44.26], [-3.18, 5.86, 41.75], [-5.18, 0.2, 41.75], [-3.18, 1.62, 39.24], [-1.19, 7.27, 39.24], [-3.18, 5.86, 36.74], [-5.18, 0.2, 36.74], [-3.19, 1.62, 33.98], [-1.23, 7.29, 34.22], [-3.18, 5.85, 31.75], [-5.51, 8.44, 31.64], [-11.17, 4.45, 49.14], [-9.18, 1.62, 49.25], [-11.19, 0.21, 46.8], [-1.19, 3.04, 46.75], [-11.18, 4.44, 44.26], [-9.18, 1.62, 44.26], [-11.18, 0.2, 41.75], [-1.19, 3.03, 41.75], [-11.18, 4.44, 39.24], [-9.18, 1.62, 39.24], [-11.18, 0.2, 36.74], [-1.19, 3.03, 36.74], [-11.15, 4.43, 34.32], [-9.16, 1.59, 34.27], [-11.08, 0.07, 31.81], [-0.73, 3.22, 31.51], [-7.18, 7.27, 49.14], [-5.19, 4.44, 49.25], [-7.19, 3.04, 46.8], [-9.18, 5.87, 46.75], [-7.18, 7.27, 44.26], [-5.18, 4.44, 44.26], [-7.18, 3.03, 41.75], [-9.18, 5.86, 41.75], [-7.18, 7.27, 39.24], [-5.18, 4.44, 39.24], [-7.18, 3.03, 36.74], [-9.18, 5.86, 36.74], [-7.18, 7.22, 34.35], [-5.12, 4.42, 34.26], [-7.12, 3.02, 31.8], [-9.13, 5.8, 32.06]], "relaxed_positions_A": [[-2.22, 0.87, 6.75], [-5.94, 4.23, 7.87], [-6.14, 0.21, 7.84], [-3.73, 5.17, 7.56], [-2.21, 3.2, 7.79], [-3.73, 0.06, 8.55], [-0.72, 6.43, 8.66], [-3.01, 2.12, 9.92], [-3.0, 6.35, 9.71], [-0.73, 1.18, 9.94], [-5.26, 3.08, 9.84], [-5.32, 6.37, 10.7], [-2.31, 4.28, 10.95], [-6.0, 8.45, 11.95], [-6.0, 4.26, 11.92], [-3.7, 0.93, 11.97], [-2.31, 7.46, 11.91], [-3.7, 4.24, 12.92], [-0.7, 2.12, 13.07], [-3.0, 6.36, 14.06], [-3.0, 2.12, 14.06], [-0.7, 5.37, 14.06], [-5.3, 7.35, 14.06], [-5.3, 2.12, 15.04], [-2.3, 0.0, 15.19], [-6.0, 4.24, 16.18], [-6.0, 0.0, 16.18], [-3.7, 5.23, 16.18], [-2.3, 3.25, 16.18], [-3.7, 0.0, 17.16], [-0.7, 6.36, 17.31], [-3.0, 2.12, 18.3], [-3.0, 6.36, 18.3], [-0.7, 1.13, 18.3], [-5.3, 3.11, 18.3], [-5.3, 6.36, 19.28], [-2.3, 4.24, 19.43], [-6.0, 0.0, 20.42], [-6.0, 4.24, 20.42], [-3.7, 0.99, 20.42], [-2.3, 7.49, 20.42], [-3.7, 4.24, 21.4], [-0.7, 2.12, 21.55], [-3.0, 6.36, 22.54], [-3.0, 2.12, 22.54], [-0.7, 5.37, 22.54], [-5.3, 7.35, 22.54], [-5.3, 2.12, 23.52], [-2.3, 0.0, 23.67], [-6.0, 4.26, 24.65], [-5.99, 8.45, 24.67], [-3.69, 5.26, 24.69], [-2.3, 3.3, 24.62], [-3.69, 8.45, 25.64], [-0.68, 6.34, 25.91], [-3.0, 2.13, 26.67], [-3.01, 6.39, 26.88], [-0.74, 1.2, 26.73], [-5.29, 3.02, 26.64], [-5.27, 6.35, 27.94], [-2.31, 4.18, 28.04], [-6.03, 0.13, 28.81], [-5.94, 4.05, 28.67], [-3.75, 1.1, 28.76], [-2.23, 7.58, 29.02], [-3.9, 3.4, 29.81], [-8.22, 0.87, 6.75], [-11.93, 4.23, 7.87], [-0.14, 0.21, 7.84], [-9.72, 5.17, 7.56], [-8.21, 3.2, 7.79], [-9.73, 0.06, 8.55], [-6.72, 6.43, 8.66], [-9.0, 2.12, 9.92], [-8.99, 6.35, 9.71], [-6.72, 1.18, 9.94], [-11.25, 3.08, 9.84], [-11.32, 6.37, 10.7], [-8.31, 4.28, 10.95], [-0.0, 8.45, 11.95], [-0.0, 4.26, 11.92], [-9.69, 0.93, 11.97], [-8.3, 7.46, 11.91], [-9.69, 4.24, 12.92], [-6.69, 2.12, 13.07], [-8.99, 6.36, 14.06], [-8.99, 2.12, 14.06], [-6.69, 5.37, 14.06], [-11.29, 7.35, 14.06], [-11.29, 2.12, 15.04], [-8.3, 0.0, 15.19], [0.0, 4.24, 16.18], [0.0, 0.0, 16.18], [-9.69, 5.23, 16.18], [-8.3, 3.25, 16.18], [-9.69, 0.0, 17.16], [-6.69, 6.36, 17.31], [-8.99, 2.12, 18.3], [-8.99, 6.36, 18.3], [-6.69, 1.13, 18.3], [-11.29, 3.11, 18.3], [-11.29, 6.36, 19.28], [-8.3, 4.24, 19.43], [0.0, 0.0, 20.42], [0.0, 4.24, 20.42], [-9.69, 0.99, 20.42], [-8.3, 7.49, 20.42], [-9.69, 4.24, 21.4], [-6.69, 2.12, 21.55], [-8.99, 6.36, 22.54], [-8.99, 2.12, 22.54], [-6.69, 5.37, 22.54], [-11.29, 7.35, 22.54], [-11.29, 2.12, 23.52], [-8.3, 0.0, 23.67], [-12.0, 4.26, 24.65], [-11.99, 8.46, 24.67], [-9.69, 5.26, 24.68], [-8.3, 3.29, 24.62], [-9.69, 8.44, 25.63], [-6.68, 6.36, 25.9], [-9.01, 2.12, 26.68], [-9.0, 6.37, 26.86], [-6.75, 1.11, 26.76], [-11.28, 3.11, 26.7], [-11.24, 6.23, 27.95], [-8.29, 4.19, 27.98], [-0.02, 8.45, 28.63], [-11.92, 3.97, 28.86], [-9.78, 1.01, 28.76], [-8.25, 7.55, 29.03], [-9.71, 3.34, 29.84], [-3.15, 1.64, 49.22], [-1.16, 7.29, 49.33], [-3.16, 5.88, 46.87], [-5.16, 0.23, 46.83], [-3.16, 1.64, 44.33], [-1.16, 7.29, 44.33], [-3.16, 5.88, 41.83], [-5.16, 0.22, 41.83], [-3.16, 1.64, 39.32], [-1.16, 7.29, 39.32], [-3.16, 5.88, 36.82], [-5.16, 0.22, 36.82], [-3.18, 1.64, 34.05], [-1.2, 7.34, 34.28], [-3.14, 5.92, 31.81], [-5.51, 8.49, 31.66], [-11.15, 4.47, 49.22], [-9.16, 1.64, 49.33], [-11.16, 0.23, 46.87], [-1.16, 3.06, 46.83], [-11.15, 4.46, 44.33], [-9.15, 1.64, 44.33], [-11.15, 0.22, 41.83], [-1.16, 3.05, 41.83], [-11.15, 4.46, 39.32], [-9.15, 1.64, 39.32], [-11.15, 0.22, 36.82], [-1.16, 3.05, 36.82], [-11.16, 4.45, 34.39], [-9.14, 1.63, 34.34], [-11.02, 0.13, 31.86], [-0.75, 3.28, 31.48], [-7.15, 7.29, 49.22], [-5.16, 4.47, 49.33], [-7.16, 3.06, 46.87], [-9.16, 5.89, 46.83], [-7.15, 7.29, 44.33], [-5.16, 4.46, 44.33], [-7.15, 3.05, 41.83], [-9.15, 5.88, 41.83], [-7.15, 7.29, 39.32], [-5.16, 4.46, 39.32], [-7.15, 3.05, 36.82], [-9.15, 5.88, 36.82], [-7.15, 7.27, 34.42], [-5.09, 4.45, 34.31], [-7.12, 3.08, 31.86], [-9.14, 5.85, 32.19]], "largest_force_eV_per_A": 0.016}, "notes_on_the_results": {"warnings": ["Alone, the slab of PtAs₂ has states deep in its gap, as a face that isn't fully reconstructed does. Its bare levels, the dipole and the work may therefore be far from a real surface's, and so may the line-up where the crystals hardly bond.", "The joined cell has next to no gap in r²SCAN, so the offsets depend on how the states there are filled.", "The comparison with measurements had no search of the whole zone, and took every spin–orbit shift from r²SCAN, so it doesn't test how the edges of PtAs₂ are found here."]}, "run_times": ["structure search with the learned potential PET-MAD and D3 (180 atoms): 225 s on 16 vCPUs (Intel Xeon).", "r²SCAN+rVV10 potentials and edges of a bulk crystal in our DFT code, 2 runs (2 to 12 atoms): 4 to 6 s each on 16 vCPUs (AMD EPYC).", "HSE06 band edges of a bulk crystal in our DFT code, 2 runs (2 to 12 atoms): 7 to 10 s each on 16 vCPUs (AMD EPYC).", "r²SCAN+rVV10 relaxation of a slab in our DFT code, 3 runs (48 to 180 atoms): 19 to 620 s each on 16 vCPUs (AMD EPYC).", "r²SCAN+rVV10 single point of a slab in our DFT code, 3 runs (48 to 180 atoms): 21 to 860 s each on 16 vCPUs (AMD EPYC, Intel Xeon).", "HSE06 band edges of PtAs₂, at listed points and over the zone, in our DFT code (12 atoms): 17 s on 16 vCPUs (AMD EPYC).", "HSE06 band edges of KI, at listed points and over the zone, in our DFT code (2 atoms): 12 s on 16 vCPUs (AMD EPYC)."]}